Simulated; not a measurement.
{"what": "One Kr atom of 25 eV hits amorphous SiO₂ with 1.4 free OH per nm², along the normal, as an ion from a plasma would", "aimed_at": "a point 0.1 Å from the highest Si atom", "series": "Other records change one of the energy, the projectile, the angle, the aim and the surface.", "method": "Born–Oppenheimer dynamics on r²SCAN forces from plane-wave PAW DFT in VASP, at a cutoff of 400 eV, with the PAW files O_GW_new, Si_GW, H_GW and Kr_GW, the Γ point, Gaussian smearing of 0.08 eV and no dipole correction. Our script moved the atoms by velocity Verlet, with a varying time step. The slab was relaxed in r²SCAN, to forces of 0.12 eV/Å, and starts at rest, with no thermal or zero-point motion. The Kr arrives as a neutral atom with 25 eV far from the surface, and stands for an ion that has been neutralised on its way in. The atoms at the slab's back are on weak springs, with friction and a mass of at least 16 daltons, so that they take up the shock as a deep solid would. Atoms over 6.8 Å to the side of the first contact have a weaker friction, which takes up what would have spread sideways, unless the projectile has touched them or they're off their sites. Spin-polarised states are tried as atoms come loose. They're also tried every 70 steps while a bond is broken. From 318 fs on, up to 32 more trials come every four steps while a recoil of B, C, N, O, S, Se, Mo or W that has been torn from its bonds has no moment, or has come back with a high spin (when a lower one is tried), and up to 20 of them every ten steps while a bond is broken and there's no spin. A torn recoil counts as loose. If a trial's state is lower, and the atom or group that gains the moment is loose, that gets the difference back as motion, having been pulled back by too high a state. Otherwise the difference is lost. Whatever comes clear of the slab is taken out of the cell, and its energy is corrected for the rest of its way by calculating it and the slab apart. The run ends 60 fs after the last atom had 1 eV or was on its way out, or at a limit of time or steps. It goes on for up to 510 fs after the hardest collision while a halogen, or a projectile heavier than He, is driven in and most of the energy is potential, since it may then rebound. If a bond has changed, an atom other than H is over 2 Å from its place, or the slab has gained or lost an atom, it's then relaxed with its back held, which is a sudden quench.", "surface": "The slab was cut from a glass that the learned potential PET-MAD-S 1.6 quenched from the melt, and that r²SCAN+rVV10 relaxed to zero stress. Its lower part is held, and the cut bonds there are capped with H or OH. That potential chose which silanols to condense, and annealed the top, and r²SCAN+rVV10 then chose among several forms. This is one patch of 1.5 nm² of one glass, whose sites differ from each other and from other patches'. It has strained small rings, and hollows about 5 Å deep. Its two silanols are a vicinal pair, with no hydrogen bond. One top Si is strongly flattened, and may be unusually reactive. For this impact it was repeated sideways, to 2 times the area. The cell is Si₅₈O₁₁₆H₁₆, over 290 Å², and 10.0 Å thick. Here only 38 atoms count as its back, and the rest are free.", "known_errors": "This is one trajectory, and no yield or mean. The first collision changes smoothly with the aim and the energy, but what leaves and what damage stays can change wholly with a shift of a few tenths of an Å, as a real surface's vibrations would bring. The surface is undamaged, where one under a plasma is soon disordered. The electrons stay in their ground state, so an ion's neutralisation energy and any heating of the electrons are left out. Along the part of its path that lies no more than 1 Å outside the slab, Lindhard and Scharff's formula puts the projectile's loss to them at 0.2 eV (under 1% of its energy), which is only a rough guide for so slow an atom, and ignores the slab's gap, which should lessen it. The usual cells' sizes and frictions were tested with the learned potential NEP89 and a ZBL repulsion, on 780 impacts of Ar at 25 to 75 eV on 13 surfaces, against cells of about 800 to 1,500 atoms, which for the amorphous ones were wider but no deeper. The projectile's fate was the same in 97%, and the energy that it kept differed by a mean 0.4% of the impact's. Where either cell lost an atom off its top, both lost as many in about 70%. The counts of broken bonds differed by 28% of their mean. This sort of impact hasn't been checked against measurements.", "doubts": ["Some of these results are doubtful; see the notes after them."], "depths": "Depths count down from the host's top, which is the highest atom of its own elements in the slab at rest, outside any loose molecule, and are negative above that. Bonds are judged by distance.", "first_atoms_near_the_line_of_flight_in_r²SCAN": [{"atom": "O", "depth_Å": 0.0, "off_the_line_by_Å": 1.28, "bonded_to": "1 Si and 1 H", "its_shortest_bond_Å": 0.97, "Bader_charge_e": -1.51}, {"atom": "H", "depth_Å": -0.15, "off_the_line_by_Å": 1.96, "bonded_to": "1 O", "its_shortest_bond_Å": 0.97, "Bader_charge_e": 0.72}, {"atom": "Si", "depth_Å": 0.97, "off_the_line_by_Å": 0.1, "bonded_to": "4 O", "its_shortest_bond_Å": 1.62, "Bader_charge_e": 3.21}, {"atom": "O", "depth_Å": 0.55, "off_the_line_by_Å": 1.53, "bonded_to": "2 Si", "its_shortest_bond_Å": 1.66, "Bader_charge_e": -1.6}], "the_trajectory_in_r²SCAN": {"fs": 405, "steps": 271, "the_projectile's_greatest_depth_Å": -0.25, "its_closest_approaches_Å": {"H": 2.19, "O": 2.07, "Si": 1.77}, "what_came_clear": [{"what": "Kr", "through": "the top", "clear_after_fs": 345, "kinetic_energy_far_away_eV": 0.51, "degrees_from_the_normal": 16, "turned_by_degrees": 164, "cost_of_the_rest_of_its_way_when_taken_out_eV": 0.01}], "greatest_kinetic_energy_of_one_of_the_slab's_atoms_eV": {"O": {"in_the_trajectory": 4.39, "from_a_head-on_collision_of_two_free_atoms": 13.46}, "Si": {"in_the_trajectory": 4.1, "from_a_head-on_collision_of_two_free_atoms": 18.8}, "H": {"in_the_trajectory": 0.45, "from_a_head-on_collision_of_two_free_atoms": 1.17}}, "where_the_energy_is_at_the_end_eV": {"the_motion_of_all_that_left": 0.51, "the_motion_of_all_that_stayed": 6.78, "potential_energy": 9.29, "taken_up_by_friction": 9.18, "lost_by_the_total's_error": -0.76}, "some_steps": {"columns": ["fs", "the projectile's depth, Å", "its kinetic energy, eV", "its nearest atom, Å", "the slab's kinetic energy, eV", "the potential energy, eV"], "rows": [[1.3, -3.21, 25.02, "O 3.45", 0.0, -0.02], [10.3, -2.52, 24.83, "O 2.83", 0.01, 0.16], [19.3, -1.85, 23.34, "O 2.30", 0.12, 1.53], [28.3, -1.22, 18.26, "O 2.07", 1.95, 4.76], [40.3, -0.58, 6.76, "Si 1.77", 7.43, 10.77], [80.8, -0.3, 0.25, "O 2.69", 11.77, 13.01], [121.3, -0.56, 0.34, "H 2.90", 10.61, 13.77], [161.8, -0.85, 0.36, "H 2.74", 8.99, 14.44], [203.2, -1.19, 0.42, "H 2.23", 8.18, 13.93], [284.0, -1.98, 0.51, "O 3.14", 8.15, 11.48], [324.5, -2.41, 0.53, "H 2.80", 7.97, 10.34], [365.0, null, null, null, 6.85, 10.28], [405.5, null, null, null, 6.78, 9.29]]}}, "the_hardest_collision": {"about": "The step with the greatest force on the projectile, before anything had left. Its potential energy counts from the slab at rest and the projectile far away, and is a single point in each method on r²SCAN's structures.", "fs": 40.3, "depth_Å": -0.58, "nearest_atom": "Si", "distance_Å": 1.77, "r²SCAN_force_eV_per_Å": 26.3, "the_projectile's_kinetic_energy_eV": 6.76, "potential_energy_eV": {"r²SCAN": 10.78, "r²SCAN+rVV10": 10.63, "PBEsol": 10.22, "RPBE": 11.34}, "the_methods'_spread": "1.12 eV, which is 4% of the impact's energy"}, "afterwards": {"about": "The slab was relaxed in r²SCAN to forces of 0.06 eV/Å, which can leave a few tenths of an eV of strain. The lasting energy is that of this slab, and of each atom or group that was taken out, relaxed and at rest, over the untouched slab's and the free projectile's. The other methods' are single points on r²SCAN's structures.", "lasting_energy_eV (negative is downhill)": {"r²SCAN": 3.68, "r²SCAN+rVV10": 3.44, "PBEsol": 3.41, "RPBE": 4.13}, "methods_on_its_sign": "they agree", "starting_places_with_no_like_atom_within_1_Å": "2 Si, 4 O and 2 H", "the_furthest_moves_of_over_1_Å": ["O from 0.62 -1.12 0.00 to -0.47 -2.84 -2.20", "Si from -0.09 -0.03 -0.97 to -1.41 -1.77 -2.99", "O from 2.42 1.05 -2.39 to 2.70 3.11 -3.57", "H from 0.15 -1.95 0.15 to -0.95 -3.22 -1.43", "O from 0.68 1.37 -0.55 to 1.60 0.84 -2.36", "H from -4.22 1.28 -0.50 to -4.26 0.06 0.56", "O from -1.71 -0.21 -0.81 to -2.21 -1.10 -1.75", "O from 0.22 -0.27 -2.58 to -0.40 -0.65 -3.63", "Si from -1.08 -4.12 -4.14 to -0.41 -5.15 -4.03"]}, "starting_structure": {"about": "36 atoms at and beneath the first contact, relaxed in r²SCAN. All places are in Cartesian Å, with x and y from the aim, and z from the host's top. The line of flight crosses x = y = 0 at z = -0.97.", "cell": [[11.864, 12.041, 0.0], [-12.232, 12.041, 0.0], [0.0, 0.0, 24.0]], "r²SCAN_gap_on_these_k-points_eV": 5.86, "atoms": ["H 0.15 -1.95 0.15", "O 0.62 -1.12 0.00", "O -4.28 0.32 -0.36", "H -4.22 1.28 -0.50", "O 0.68 1.37 -0.55", "O -3.68 -2.16 -0.64", "O -2.69 -4.56 -0.69", "O -1.71 -0.21 -0.81", "Si -0.09 -0.03 -0.97", "O 3.04 3.17 -1.00", "Si -3.26 -0.65 -1.16", "Si -3.99 -3.67 -1.21", "Si 1.74 2.24 -1.49", "O -1.26 5.05 -1.60", "Si 4.15 4.06 -1.87", "O 0.74 3.30 -2.20", "O 2.42 1.05 -2.39", "O 0.22 -0.27 -2.58", "O -1.36 -4.80 -2.70", "Si -0.22 4.47 -2.77", "O -3.43 -0.49 -2.79", "O -4.22 -3.36 -2.79", "Si 1.68 -0.12 -3.28", "O 2.29 -1.66 -3.39", "O 2.58 -4.38 -3.60", "Si -3.84 0.62 -3.90", "O -1.13 3.86 -3.97", "O -2.63 1.71 -3.98", "Si -1.08 -4.12 -4.14", "O 0.27 -3.23 -4.16", "Si 1.88 -3.02 -4.22", "O 4.42 0.78 -4.38", "Si -2.53 3.24 -4.48", "O -2.35 -3.16 -4.55", "O 1.80 0.52 -4.79", "Si 3.24 0.75 -5.52"]}, "notes_on_the_results": {"doubts": ["The total energy rose by up to 0.77 eV (3% of the impact's energy)."]}, "run_times": ["r²SCAN relaxation in VASP, 2 runs (190 atoms): 3,736 to 6,048 s each on 32 vCPUs (Intel Xeon).", "single points of a free atom or molecule in VASP, in several spin states (r²SCAN) (1 atoms): 33 s on 16 vCPUs (AMD EPYC).", "a leg of a r²SCAN trajectory in VASP, 6 runs (191 atoms): 4,350 to 7,473 s each on 32 vCPUs (AMD EPYC, Intel Xeon).", "r²SCAN relaxation in VASP, after an impact (190 atoms): 6,322 s on 32 vCPUs (AMD EPYC).", "single points in VASP (r²SCAN, r²SCAN+rVV10, PBEsol, RPBE), 3 runs (190 to 191 atoms): 509 to 764 s each on 32 vCPUs (AMD EPYC).", "single points of a free atom or molecule in VASP, in several spin states (r²SCAN, r²SCAN+rVV10, PBEsol, RPBE) (1 atoms): 46 s on 16 vCPUs (AMD EPYC).", "r²SCAN single point in VASP, with Bader's charges by critic2 (190 atoms): 335 s on 32 vCPUs (AMD EPYC)."]}